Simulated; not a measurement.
{"material": "P-4m2 CdZnTe₂(100) [zincblende (110)] on P-4m2 Si₃Ge(112) [diamond structure (110)]", "family": "junctions of semiconductors and insulators", "design": {"substrate": "Si3Ge", "film": "CdZnTe2", "fit": 1}, "method": "One abrupt interface between two stoichiometric slabs in vacuum, at 0 K, with the film strained to the substrate. Indices are on the axes of each space group's standard setting. Each crystal was relaxed beforehand in r²SCAN+rVV10 in VASP. The learned potential PET-MAD ranked its faces and endings, and with D3 chose the arrangement, and but for magnetic metals and some other magnets set the film's thinning and inner displacements and each slab's far face, which DFT holds as they are. r²SCAN+rVV10 in our DFT code (PAW, 480 eV, dipole correction) relaxed up to 6 Å on each side of the interface, and the same atoms of each slab alone, for up to three pairs of endings. The values are those of the pair with the highest work of separation less the cost of its two cuts, which is the potential's less what the bare slabs gain in DFT. Band edges are those of the unstrained bulk crystals in HSE06, plus any spin–orbit shift from r²SCAN in VASP, lined up by the atoms' potentials in each slab's middle, and followed to the interface along any field there.", "check_against_measurements": {"summary": "The valence offsets were compared with published measurements on 103 pairs, whatever face was measured, and the conduction offsets on 40, many of them derived from measured gaps. They were 0.91 and 0.93 eV off (root mean square). Half of the valence offsets were within 0.38 eV, but 19 missed by over 1 eV, and the worst by 3.9 eV. Sorted afterwards, those with a face that is said to be made neutral by a partly filled plane, or with a warning of a field, did no better than predicting no change, and those with a gap of over 6 eV were about 1.2 eV off. The work and the dipole are unchecked. About a fifth of the library was added after this comparison: most of its magnets, ordered alloys and semimetals, every crystal of over 24 atoms, and those with Pr, Nd or a noble gas.", "properties": {"valence offset": {"bar": "missed, with a mean error in a change of 0.92 eV, against a bar of 0.35 and 1.76 for predicting no change", "least_change_taken_as_resolved": "0.95 eV"}, "conduction offset": {"bar": "missed, with a mean error in a change of 0.70 eV, against a bar of 0.35 and 1.42 for predicting no change", "least_change_taken_as_resolved": "0.95 eV"}}}, "warnings": ["Under this face, CdZnTe₂'s ordered cell has planes with unlike shares of Cd and Zn, where a random alloy's are alike. So its bare levels and the values belong to this ordering and ending, and needn't be the alloy's.", "Si₃Ge is a small ordered cell, which stands for a crystal whose mixed atoms are usually disordered. Its gap and band edges may differ from a random one's by a few tenths of an eV.", "CdZnTe₂ is a small ordered cell, which stands for a crystal whose mixed atoms are usually disordered. Its gap and band edges may differ from a random one's by a few tenths of an eV.", "Nothing tests how far the two crystals would react in time, or whether this interface could be grown. Other faces, endings or oxygen contents can give very different values."], "caution": "Some of these results are doubtful; see the notes after them.", "substrate": {"formula": "Si3Ge", "space_group": "P-4m2", "lattice_lengths_A": [3.868, 3.868, 5.496], "face": "(112)", "cells_in_the_ending": 1, "outer_planes_before_relaxing": "Si₃Ge, Si₃Ge at 2.0 Å", "on_the_relaxed_bare_face": "each element's outermost atom lies at a depth of 0.0 Å for Ge and 0.3 Å for Si", "hse06_gap_eV": 0.82, "r2scan_rvv10_gap_without_spin_orbit_coupling_eV": 0.47, "spin_orbit_coupling_included": true, "bare_ionisation_energy_eV": 5.23, "bare_electron_affinity_eV": 4.41}, "film": {"formula": "CdZnTe2", "space_group": "P-4m2", "lattice_lengths_A": [4.431, 4.431, 6.381], "face": "(100)", "cells_in_the_ending": 1, "outer_planes_before_relaxing": "ZnTe, CdTe at 2.2 Å", "on_the_relaxed_bare_face": "each element's outermost atom lies at a depth of 0.0 Å for Te, 0.8 Å for Zn and 2.3 Å for Cd", "note": "The lattice lengths are the unstrained crystal's, and the bare levels the strained film's.", "hse06_gap_eV": 1.53, "r2scan_rvv10_gap_without_spin_orbit_coupling_eV": 1.36, "spin_orbit_coupling_included": true, "bare_ionisation_energy_eV": 5.42, "bare_electron_affinity_eV": 3.89}, "fit": "3 cells of CdZnTe₂(100) on 2 of Si₃Ge(112), with [011] along [11-1], in 84.8 Å² and 164 atoms; the film is strained by +0.9% and −0.9% in the plane and +0.3% along its normal", "values": {"valence_offset_eV": -0.71, "conduction_offset_eV": -0.01, "work_of_separation_J_per_m2": 1.22, "shortest_distance_across_A": 2.35, "interface_dipole_eV": -0.52, "alignment": "between types I and II, as the two conduction edges are nearly level"}, "standard_errors": {}, "definitions": {"valence_offset_eV": "The film's valence edge less the substrate's.", "conduction_offset_eV": "The film's conduction edge less the substrate's.", "work_of_separation_J_per_m2": "The energy to part the interface into two relaxed slabs, with the film still strained.", "shortest_distance_across_A": "The shortest distance between an atom of the substrate and one of the film.", "interface_dipole_eV": "How far joining raises the film's levels against the substrate's, from where a common vacuum level puts them."}, "search": ["the learned potential PET-MAD, with D3's dispersion, relaxed 64 placings of 2 pairs of endings, and has a work of separation of 1.20 J/m² for this one", "Si₃Ge ends, before relaxing and in one cell of its face, in Si₃Ge, Si₃Ge at 2.0 Å", "CdZnTe₂ ends, before relaxing and in one cell of its face, in ZnTe, CdTe at 2.2 Å", "Si₃Ge's indices are on its ordered cell's axes, and its (112) is the (110) face of its parent diamond structure", "CdZnTe₂'s indices are on its ordered cell's axes, and its (100) is the (110) face of its parent zincblende", "the far face of Si₃Ge, away from the interface, is capped with hydrogen, which the count of atoms includes"], "other_endings": ["in the same DFT with CdZnTe₂ ending in CdTe, ZnTe at 2.2 Å, which ranks 0.11 J/m² behind: valence offset −0.71 eV, conduction offset +0.00 eV, dipole −0.63 eV and work of separation 1.11 J/m², with a bare ionisation energy of 5.31 eV for CdZnTe₂ and Cd–Si nearest across (its joined cell's furthest atom, of Cd, moved 1.21 Å; less sure, for states deep in a bare slab's gap, a rearranged joined cell and the start of a reaction or of mixing)"], "bonding": "shortest distance across 2.35 Å (Zn–Ge, the film's atom first); contacts within 1.17 times their covalent radii and 0.7 Å of both atoms' shortest: Zn–Ge 1.2 per nm² at 2.35 Å, Zn–Si 3.5 per nm² at 2.37–2.43 Å, Te–Si 3.5 per nm² at 2.51–2.67 Å, Te–Ge 1.2 per nm² at 2.74 Å", "structure": {"cell_A": [[0.0, 7.754, 0.0], [-10.941, 0.0, 0.0], [0.0, 0.0, 60.48]], "symbols": "Si Ge Si Si Si Ge Si Si Si Ge Si Si Si Ge Si Si Si Ge Si Si Si Ge Si Si Si Ge Si Si Si Ge Si Si Si Ge Si Si Si Ge Si Si Si Ge Si Si Si Ge Si Si H H H H Si Ge Si Si Si Ge Si Si Si Ge Si Si Si Ge Si Si Si Ge Si Si Si Ge Si Si Si Ge Si Si Si Ge Si Si Si Ge Si Si Si Ge Si Si Si Ge Si Si Si Ge Si Si H H H H Cd Te Zn Te Cd Te Zn Te Cd Te Zn Te Cd Te Zn Te Cd Te Zn Te Cd Te Zn Te Cd Te Zn Te Cd Te Zn Te Cd Te Zn Te Cd Te Zn Te Cd Te Zn Te Cd Te Zn Te Cd Te Zn Te Cd Te Zn Te Cd Te Zn Te", "substrate_atoms": 104, "positions_from_the_learned_potential_A": [[-4.06, 3.8, 9.09], [-2.75, 5.78, 9.11], [-2.75, 1.87, 9.12], [-4.12, 7.72, 9.13], [-1.36, 1.85, 11.01], [-5.46, 3.82, 11.02], [-5.47, 7.69, 11.04], [-1.37, 5.77, 11.05], [-4.1, 7.66, 12.94], [-2.74, 1.87, 12.96], [-2.73, 5.75, 12.97], [-4.1, 3.84, 12.99], [-1.37, 5.72, 14.88], [-5.47, 7.68, 14.9], [-5.47, 3.8, 14.9], [-1.37, 1.89, 14.92], [-4.1, 3.79, 16.82], [-2.74, 5.75, 16.84], [-2.74, 1.88, 16.84], [-4.1, 7.71, 16.86], [-1.37, 1.86, 18.76], [-5.47, 3.82, 18.78], [-5.47, 7.7, 18.78], [-1.37, 5.78, 18.8], [-4.1, 7.69, 20.7], [-2.74, 1.89, 20.72], [-2.74, 5.77, 20.72], [-4.1, 3.85, 20.74], [-1.37, 5.76, 22.64], [-5.47, 7.72, 22.65], [-5.47, 3.84, 22.65], [-1.37, 1.92, 22.67], [-4.1, 3.83, 24.57], [-2.74, 5.79, 24.59], [-2.74, 1.91, 24.59], [-4.1, 7.75, 24.61], [-1.32, 1.85, 26.49], [-5.52, 3.86, 26.49], [-5.54, 7.75, 26.48], [-1.3, 5.79, 26.51], [-4.12, 7.7, 28.33], [-2.72, 1.91, 28.4], [-2.83, 5.79, 28.26], [-4.1, 3.83, 28.38], [-1.61, 6.06, 30.18], [-5.38, 7.38, 30.35], [-5.17, 3.68, 30.43], [-1.56, 2.12, 30.47], [-4.94, 3.8, 7.88], [-1.85, 5.8, 7.87], [-1.89, 1.84, 7.9], [-4.99, 7.72, 7.91], [-9.53, 3.8, 9.09], [-8.22, 5.78, 9.11], [-8.22, 1.87, 9.12], [-9.59, 7.72, 9.13], [-6.83, 1.85, 11.01], [-10.94, 3.82, 11.02], [-0.0, 7.69, 11.04], [-6.84, 5.77, 11.05], [-9.57, 7.66, 12.94], [-8.21, 1.87, 12.96], [-8.2, 5.75, 12.97], [-9.57, 3.84, 12.99], [-6.84, 5.72, 14.88], [0.0, 7.68, 14.9], [0.0, 3.8, 14.9], [-6.84, 1.89, 14.92], [-9.57, 3.79, 16.82], [-8.21, 5.75, 16.84], [-8.21, 1.88, 16.84], [-9.57, 7.71, 16.86], [-6.84, 1.86, 18.76], [0.0, 3.82, 18.78], [0.0, 7.7, 18.78], [-6.84, 5.78, 18.8], [-9.57, 7.69, 20.7], [-8.21, 1.89, 20.72], [-8.21, 5.77, 20.72], [-9.57, 3.85, 20.74], [-6.84, 5.76, 22.64], [0.0, 7.72, 22.65], [0.0, 3.84, 22.65], [-6.84, 1.92, 22.67], [-9.57, 3.83, 24.57], [-8.21, 5.79, 24.59], [-8.21, 1.91, 24.59], [-9.57, 7.75, 24.61], [-6.9, 1.91, 26.52], [-10.89, 3.82, 26.59], [-10.87, 7.71, 26.57], [-6.88, 5.82, 26.58], [-9.56, 7.7, 28.57], [-8.16, 1.88, 28.58], [-8.16, 5.76, 28.59], [-9.57, 3.89, 28.63], [-6.78, 5.44, 30.53], [-0.13, 0.17, 30.43], [-0.3, 4.09, 30.36], [-6.52, 1.76, 30.38], [-10.41, 3.8, 7.88], [-7.32, 5.8, 7.87], [-7.36, 1.84, 7.9], [-10.46, 7.72, 7.91], [-4.28, 5.27, 51.9], [-3.29, 2.81, 52.61], [-3.99, 1.8, 50.3], [-3.02, 7.07, 50.24], [-4.01, 5.64, 48.04], [-3.17, 2.96, 48.04], [-4.01, 1.77, 45.81], [-3.02, 7.05, 45.81], [-4.01, 5.64, 43.59], [-3.17, 2.96, 43.59], [-4.01, 1.77, 41.37], [-3.02, 7.05, 41.37], [-4.01, 5.64, 39.15], [-3.17, 2.96, 39.15], [-4.0, 1.74, 36.94], [-3.08, 6.99, 36.81], [-3.99, 5.56, 34.52], [-3.28, 2.85, 34.55], [-3.41, 2.77, 31.87], [-3.31, 6.93, 32.04], [-7.93, 0.1, 51.9], [-6.93, 5.39, 52.61], [-7.64, 4.39, 50.3], [-6.66, 1.9, 50.24], [-7.66, 0.47, 48.04], [-6.82, 5.55, 48.04], [-7.66, 4.35, 45.81], [-6.67, 1.88, 45.81], [-7.66, 0.47, 43.59], [-6.82, 5.55, 43.59], [-7.66, 4.35, 41.37], [-6.67, 1.88, 41.37], [-7.66, 0.47, 39.15], [-6.82, 5.55, 39.15], [-7.67, 4.38, 36.97], [-6.63, 1.93, 36.97], [-7.46, 0.48, 34.77], [-6.8, 5.54, 34.76], [-7.82, 4.64, 32.51], [-7.94, 1.93, 32.42], [-0.64, 2.68, 51.9], [-10.58, 0.22, 52.61], [-0.34, 6.97, 50.3], [-10.31, 4.48, 50.24], [-0.37, 3.06, 48.04], [-10.47, 0.38, 48.04], [-0.36, 6.94, 45.81], [-10.32, 4.47, 45.81], [-0.37, 3.06, 43.59], [-10.47, 0.38, 43.59], [-0.36, 6.94, 41.37], [-10.32, 4.47, 41.37], [-0.37, 3.06, 39.15], [-10.47, 0.38, 39.15], [-0.46, 6.87, 37.04], [-10.33, 4.47, 36.93], [-0.52, 3.01, 34.82], [-10.36, 0.46, 35.03], [-10.5, 7.38, 32.64], [-10.47, 4.7, 32.74]], "relaxed_positions_A": [[-4.06, 3.8, 9.09], [-2.75, 5.78, 9.11], [-2.75, 1.87, 9.12], [-4.12, 7.72, 9.13], [-1.36, 1.85, 11.01], [-5.46, 3.82, 11.02], [-5.47, 7.69, 11.04], [-1.37, 5.77, 11.05], [-4.1, 7.66, 12.94], [-2.74, 1.87, 12.96], [-2.73, 5.75, 12.97], [-4.1, 3.84, 12.99], [-1.37, 5.72, 14.88], [-5.47, 7.68, 14.9], [-5.47, 3.8, 14.9], [-1.37, 1.89, 14.92], [-4.1, 3.79, 16.82], [-2.74, 5.75, 16.84], [-2.74, 1.88, 16.84], [-4.1, 7.71, 16.86], [-1.37, 1.86, 18.76], [-5.47, 3.82, 18.78], [-5.47, 7.7, 18.78], [-1.37, 5.78, 18.8], [-4.1, 7.69, 20.7], [-2.74, 1.89, 20.72], [-2.74, 5.77, 20.72], [-4.1, 3.85, 20.74], [-1.37, 5.76, 22.64], [-5.47, 7.72, 22.65], [-5.47, 3.84, 22.65], [-1.37, 1.92, 22.67], [-4.1, 3.83, 24.57], [-2.74, 5.79, 24.59], [-2.74, 1.91, 24.59], [-4.1, 7.75, 24.61], [-1.33, 1.85, 26.5], [-5.52, 3.86, 26.5], [-5.54, 7.76, 26.49], [-1.3, 5.79, 26.51], [-4.12, 7.71, 28.34], [-2.71, 1.91, 28.41], [-2.83, 5.79, 28.26], [-4.1, 3.83, 28.38], [-1.59, 6.05, 30.18], [-5.38, 7.4, 30.36], [-5.18, 3.72, 30.44], [-1.56, 2.1, 30.5], [-4.94, 3.8, 7.88], [-1.85, 5.8, 7.87], [-1.89, 1.84, 7.9], [-4.99, 7.72, 7.91], [-9.53, 3.8, 9.09], [-8.22, 5.78, 9.11], [-8.22, 1.87, 9.12], [-9.59, 7.72, 9.13], [-6.83, 1.85, 11.01], [-10.94, 3.82, 11.02], [-0.0, 7.69, 11.04], [-6.84, 5.77, 11.05], [-9.57, 7.66, 12.94], [-8.21, 1.87, 12.96], [-8.2, 5.75, 12.97], [-9.57, 3.84, 12.99], [-6.84, 5.72, 14.88], [0.0, 7.68, 14.9], [0.0, 3.8, 14.9], [-6.84, 1.89, 14.92], [-9.57, 3.79, 16.82], [-8.21, 5.75, 16.84], [-8.21, 1.88, 16.84], [-9.57, 7.71, 16.86], [-6.84, 1.86, 18.76], [0.0, 3.82, 18.78], [0.0, 7.7, 18.78], [-6.84, 5.78, 18.8], [-9.57, 7.69, 20.7], [-8.21, 1.89, 20.72], [-8.21, 5.77, 20.72], [-9.57, 3.85, 20.74], [-6.84, 5.76, 22.64], [0.0, 7.72, 22.65], [0.0, 3.84, 22.65], [-6.84, 1.92, 22.67], [-9.57, 3.83, 24.57], [-8.21, 5.79, 24.59], [-8.21, 1.91, 24.59], [-9.57, 7.75, 24.61], [-6.9, 1.92, 26.53], [-10.89, 3.81, 26.59], [-10.87, 7.71, 26.57], [-6.88, 5.82, 26.58], [-9.56, 7.7, 28.57], [-8.16, 1.88, 28.59], [-8.15, 5.77, 28.59], [-9.56, 3.89, 28.63], [-6.79, 5.47, 30.54], [-0.13, 0.16, 30.44], [-0.29, 4.06, 30.37], [-6.5, 1.79, 30.37], [-10.41, 3.8, 7.88], [-7.32, 5.8, 7.87], [-7.36, 1.84, 7.9], [-10.46, 7.72, 7.91], [-4.29, 5.27, 51.91], [-3.29, 2.81, 52.61], [-4.0, 1.8, 50.3], [-3.02, 7.07, 50.25], [-4.02, 5.65, 48.04], [-3.18, 2.96, 48.04], [-4.01, 1.77, 45.82], [-3.03, 7.05, 45.82], [-4.02, 5.65, 43.59], [-3.18, 2.96, 43.59], [-4.01, 1.77, 41.37], [-3.03, 7.05, 41.37], [-4.02, 5.65, 39.15], [-3.18, 2.96, 39.15], [-4.0, 1.73, 36.93], [-3.09, 6.98, 36.81], [-3.98, 5.53, 34.48], [-3.29, 2.82, 34.56], [-3.42, 2.81, 31.84], [-3.29, 6.93, 32.05], [-7.93, 0.1, 51.91], [-6.94, 5.39, 52.61], [-7.64, 4.39, 50.3], [-6.67, 1.9, 50.25], [-7.66, 0.48, 48.04], [-6.82, 5.55, 48.04], [-7.66, 4.36, 45.82], [-6.67, 1.88, 45.82], [-7.66, 0.48, 43.59], [-6.82, 5.55, 43.59], [-7.66, 4.36, 41.37], [-6.67, 1.88, 41.37], [-7.66, 0.48, 39.15], [-6.82, 5.55, 39.15], [-7.68, 4.38, 36.95], [-6.64, 1.93, 36.98], [-7.45, 0.51, 34.74], [-6.79, 5.57, 34.78], [-7.82, 4.68, 32.52], [-7.95, 1.97, 32.41], [-0.64, 2.69, 51.91], [-10.59, 0.22, 52.61], [-0.35, 6.97, 50.3], [-10.31, 4.49, 50.25], [-0.37, 3.06, 48.04], [-10.47, 0.38, 48.04], [-0.37, 6.94, 45.82], [-10.32, 4.47, 45.82], [-0.37, 3.06, 43.59], [-10.47, 0.38, 43.59], [-0.37, 6.94, 41.37], [-10.32, 4.47, 41.37], [-0.37, 3.06, 39.15], [-10.47, 0.38, 39.15], [-0.47, 6.88, 37.02], [-10.34, 4.46, 36.94], [-0.54, 3.0, 34.81], [-10.34, 0.47, 35.05], [-10.52, 7.36, 32.66], [-10.48, 4.69, 32.77]], "largest_force_eV_per_A": 0.026}, "notes_on_the_results": {"warnings": ["Alone, the slab of Si₃Ge has states deep in its gap, as a face that isn't fully reconstructed does. Its bare levels, the dipole and the work may therefore be far from a real surface's, and so may the line-up where the crystals hardly bond.", "The joined cell has rearranged, moving an atom of Zn in CdZnTe₂ by 1.4 Å, and another search could end elsewhere.", "The crystals have begun to react or mix, and the values include that. These atoms have lost at least half of their shortest bonds to their own crystal, and are bonded to the other: 1 Zn of CdZnTe₂ (from Te to Si) and 1 Te of CdZnTe₂ (from Zn to Si)."]}, "run_times": ["structure search with the learned potential PET-MAD and D3 (164 atoms): 460 s on 16 vCPUs (AMD EPYC).", "r²SCAN+rVV10 potentials and edges of a bulk crystal in our DFT code, 2 runs (4 atoms): 4 to 5 s each on 16 vCPUs (AMD EPYC).", "HSE06 band edges of a bulk crystal in our DFT code, 2 runs (4 atoms): 7 to 8 s each on 16 vCPUs (AMD EPYC).", "r²SCAN+rVV10 relaxation of a slab in our DFT code, 5 runs (60 to 164 atoms): 28 to 616 s each on 16 vCPUs (AMD EPYC, Intel Xeon).", "r²SCAN+rVV10 single point of a slab in our DFT code, 5 runs (60 to 164 atoms): 37 to 649 s each on 16 vCPUs (AMD EPYC, Intel Xeon)."]}